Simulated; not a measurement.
{"formula": "AgSiP", "space_group": "R3m", "property": "Raman spectrum", "method": {"name": "harmonic modes at Γ, from force constants, Born charges and Raman tensors by perturbation theory in r²SCAN, with Placzek's formula for a powder's areas at 532 nm and 300 K, off resonance", "program": "The DFT code, with our own scripts for the modes, their symmetries and their areas", "known_error": "In our tests on 40 insulators, half of 110 measured Raman lines were met within 1.4%, and nine in ten within 7%; the line of largest area was the one that is measured strongest in 8 of 10 crystals (whose spectra we took from memory), and no efficiency was set against a measured one."}, "notes": ["Strongest means of largest area. Widths aren't calculated, and a narrow line may stand taller.", "Only a few kinds of bond are examined in naming a mode's motion, so it may also stretch others.", "Polar modes are given at their transverse frequencies, with only the Raman area that is scattered within about 15 cm⁻¹ of those. Their longitudinal and oblique waves scatter at other frequencies, and are left out of the lines, the total and the shares.", "Stability away from Γ wasn't calculated."], "caution": "Some of these results are doubtful; see the notes after them.", "values": {"lines_allowed_by_symmetry": 4, "strongest_line_cm-1": 527, "strongest_line_percent_of_area": 44, "strongest_line_efficiency_1e-9_per_cm_per_sr": 1400, "total_efficiency_1e-9_per_cm_per_sr": 3200, "lines": [{"frequency_cm-1": 85, "symmetry": "E", "area_percent_of_strongest": 58, "kinetic_energy_and_motion": "Ag 35%, P 34%, Si 31%"}, {"frequency_cm-1": 277, "symmetry": "A1", "area_percent_of_strongest": 6, "kinetic_energy_and_motion": "P 38%, Ag 35%, Si 27%; stretches Ag–Si"}, {"frequency_cm-1": 473, "symmetry": "E", "area_percent_of_strongest": 61, "kinetic_energy_and_motion": "Si 52%, P 48%; stretches Si–P"}, {"frequency_cm-1": 527, "symmetry": "A1", "area_percent_of_strongest": 100, "kinetic_energy_and_motion": "Si 57%, P 43%; stretches Si–P and Ag–Si"}], "optical_modes_by_where_symmetry_allows_them": {"Raman and infrared": "2A1 + 2E"}, "mean_electronic_permittivity": 11.82}, "structure": {"cell": {"a": 3.481, "c": 17.728}, "sites": [["Ag", "3a", 0, 0, 0], ["Si", "3a", 0, 0, 0.1365], ["P", "3a", 0, 0, 0.8626]], "relaxed_in": "r²SCAN", "starting_structure": "a guess, made by putting other elements into another crystal's structure, and relaxing or resizing it with learned potentials"}, "ground_state": {"method": "r²SCAN", "program": "dft", "energy_above_hull_meV_per_atom": 57, "magnetic_order": "none"}, "notes_on_the_results": {"notes": ["In the vibration at 527 cm⁻¹, with the largest move of an atom taken as 0.1 Å, the first-order changes of length include +0.09 Å for Si–P (2.27 Å long), −0.10 Å for Ag–Si (2.42 Å long) and −0.08 Å for Ag–P (2.44 Å long).", "With a least direct gap of only 1.32 eV in r²SCAN, the Raman strengths are rough, and in our test a gap of 1.2 eV gave ZnO the wrong strongest line. They grow fast as a gap narrows, so any error in the gap shows in them, and a laser of 2.33 eV that is near the real gap, or above it, gives other strengths, by resonance.", "The remaining notes are on the crystal's structure and ground state.", "At its size, the gap in r²SCAN is typically 20 to 40% too narrow, by our tests, and can be under half the real one."]}, "run_times": {"this_property": ["r²SCAN DFPT Γ-point phonons, permittivity and Born charges with their ground state (3 atoms, 392 k-points, 2,646-point k-mesh for the density and further k-points of its own for the field's response): 2.6 min on 4 vCPUs (Intel Xeon).", "r²SCAN DFPT Raman tensors and χ⁽²⁾ with their ground state (3 atoms, 7×7×7 k-mesh, 18×18×18 k-mesh for the density and further k-points of its own for the field's response): 9.8 min on 16 vCPUs (Intel Xeon).", "Together these used 2.8 vCPU-hours."]}}